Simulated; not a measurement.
{"series": "Ordered monolayers: R = benzyl; bare Cu(111); 5.21 molecules per nm²", "what_changes": "the head", "about": "These values are gathered from the members' own records, and the series may have further members that aren't given here. A pair of members is compared in the methods that have both. The methods disagree on it if two put it in opposite orders, each by more than any stated margin, and it's otherwise too close to tell if one is within that margin. Signs are counted likewise. A percentage is null where the mean size is within the margin. Agreement between methods doesn't show that they're right.", "quantities": [{"quantity": "the energy of the equation, per molecule, in eV", "methods_and_checks": ["Plane-wave PAW DFT in VASP 6.6.1, at 0 K with no vibrations. rev-vdW-DF2 relaxed the structures, and r²SCAN+rVV10, optB88-vdW and BEEF-vdW are single points on those. These calculations missed our marks against measured monolayers, as their changes of work function are off by 69 to 87%, mostly too negative, and their energies are unchecked. A second, harder search of 55 random layers found a packing over 0.1 eV lower for 3 of them, by up to 0.3 eV (16%). It moved their changes of work function, which depend strongly on the packing, by about 0.14 eV (12%) on average, and by up to 1.6 eV."], "members": [{"member": "R–COOH → RCOO* + ½ H₂", "note": "This layer is overcrowded: in rev-vdW-DF2 that of 4.55 per nm², at -1.02 eV a molecule, is lower even per area.", "rev-vdW-DF2": -0.66, "r²SCAN+rVV10": -0.95, "optB88-vdW": -0.94, "BEEF-vdW": -0.03}, {"member": "R–SH → RS* + ½ H₂", "note": "This layer is overcrowded: in rev-vdW-DF2 that of 4.55 per nm², at -1.56 eV a molecule, is lower even per area.", "rev-vdW-DF2": -1.26, "r²SCAN+rVV10": -1.51, "optB88-vdW": -1.4, "BEEF-vdW": -0.63}], "agreement": {"margin": 0.1, "all methods": {"on_each_member's_sign": {"agree": 1, "disagree": 0, "too_close_to_tell": 1}, "on_each_pair's_order": {"agree": 1, "disagree": 0}}, "r²SCAN+rVV10 against rev-vdW-DF2": {"on_each_member's_sign": {"agree": 2, "disagree": 0}, "on_each_pair's_order": {"agree": 1, "disagree": 0}, "mean_difference": -0.27, "mean_absolute_difference_as_percent_of_the_mean_size": 28.1, "mean_absolute_difference_in_changes_between_members_as_percent_of_their_mean_size": 6.7}, "optB88-vdW against rev-vdW-DF2": {"on_each_member's_sign": {"agree": 2, "disagree": 0}, "on_each_pair's_order": {"agree": 1, "disagree": 0}, "mean_difference": -0.21, "mean_absolute_difference_as_percent_of_the_mean_size": 21.9, "mean_absolute_difference_in_changes_between_members_as_percent_of_their_mean_size": 23.3}, "BEEF-vdW against rev-vdW-DF2": {"on_each_member's_sign": {"agree": 1, "disagree": 0, "too_close_to_tell": 1}, "on_each_pair's_order": {"agree": 1, "disagree": 0}, "mean_difference": 0.63, "mean_absolute_difference_as_percent_of_the_mean_size": 65.6, "mean_absolute_difference_in_changes_between_members_as_percent_of_their_mean_size": 0.0}}}, {"quantity": "the change of work function, in eV", "methods_and_checks": ["Plane-wave PAW DFT in VASP 6.6.1, at 0 K with no vibrations. rev-vdW-DF2 relaxed the structures, and r²SCAN+rVV10, optB88-vdW and BEEF-vdW are single points on those. These calculations missed our marks against measured monolayers, as their changes of work function are off by 69 to 87%, mostly too negative, and their energies are unchecked. A second, harder search of 55 random layers found a packing over 0.1 eV lower for 3 of them, by up to 0.3 eV (16%). It moved their changes of work function, which depend strongly on the packing, by about 0.14 eV (12%) on average, and by up to 1.6 eV."], "members": [{"member": "R–COOH → RCOO* + ½ H₂", "note": "This layer is overcrowded: in rev-vdW-DF2 that of 4.55 per nm², at -1.02 eV a molecule, is lower even per area.", "rev-vdW-DF2": -0.82, "r²SCAN+rVV10": -0.87, "optB88-vdW": -0.75, "BEEF-vdW": -0.64}, {"member": "R–SH → RS* + ½ H₂", "note": "This layer is overcrowded: in rev-vdW-DF2 that of 4.55 per nm², at -1.56 eV a molecule, is lower even per area.", "rev-vdW-DF2": -1.29, "r²SCAN+rVV10": -1.32, "optB88-vdW": -1.27, "BEEF-vdW": -1.13}], "agreement": {"margin": 0.3, "all methods": {"on_each_member's_sign": {"agree": 2, "disagree": 0}, "on_each_pair's_order": {"agree": 1, "disagree": 0}}, "r²SCAN+rVV10 against rev-vdW-DF2": {"on_each_member's_sign": {"agree": 2, "disagree": 0}, "on_each_pair's_order": {"agree": 1, "disagree": 0}, "mean_difference": -0.04, "mean_absolute_difference_as_percent_of_the_mean_size": 3.8, "mean_absolute_difference_in_changes_between_members_as_percent_of_their_mean_size": 4.3}, "optB88-vdW against rev-vdW-DF2": {"on_each_member's_sign": {"agree": 2, "disagree": 0}, "on_each_pair's_order": {"agree": 1, "disagree": 0}, "mean_difference": 0.045, "mean_absolute_difference_as_percent_of_the_mean_size": 4.3, "mean_absolute_difference_in_changes_between_members_as_percent_of_their_mean_size": 10.6}, "BEEF-vdW against rev-vdW-DF2": {"on_each_member's_sign": {"agree": 2, "disagree": 0}, "on_each_pair's_order": {"agree": 1, "disagree": 0}, "mean_difference": 0.17, "mean_absolute_difference_as_percent_of_the_mean_size": 16.1, "mean_absolute_difference_in_changes_between_members_as_percent_of_their_mean_size": 4.3}}}]}